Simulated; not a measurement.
{"material": "P-6m2 InSe(0001) on F-43m GaAs(111)B", "family": "junctions of semiconductors and insulators", "design": {"substrate": "GaAs", "film": "InSe P-6m2", "fit": 1}, "method": "One abrupt interface between two stoichiometric slabs in vacuum, at 0 K, with the film strained to the substrate. Indices are on the axes of each space group's standard setting. Each crystal was relaxed beforehand in r²SCAN+rVV10 in VASP. The learned potential PET-MAD ranked its faces and endings, and with D3 chose the arrangement, and but for magnetic metals and some other magnets set the film's thinning and inner displacements and each slab's far face, which DFT holds as they are. r²SCAN+rVV10 in our DFT code (PAW, 480 eV, dipole correction) relaxed up to 6 Å on each side of the interface, and the same atoms of each slab alone, for up to three pairs of endings. The values are those of the pair with the highest work of separation less the cost of its two cuts, which is the potential's less what the bare slabs gain in DFT. Band edges are those of the unstrained bulk crystals in HSE06, plus any spin–orbit shift from r²SCAN in VASP, lined up by the atoms' potentials in each slab's middle, and followed to the interface along any field there.", "check_against_measurements": {"summary": "The valence offsets were compared with published measurements on 103 pairs, whatever face was measured, and the conduction offsets on 40, many of them derived from measured gaps. They were 0.91 and 0.93 eV off (root mean square). Half of the valence offsets were within 0.38 eV, but 19 missed by over 1 eV, and the worst by 3.9 eV. Sorted afterwards, those with a face that is said to be made neutral by a partly filled plane, or with a warning of a field, did no better than predicting no change, and those with a gap of over 6 eV were about 1.2 eV off. The work and the dipole are unchecked. About a fifth of the library was added after this comparison: most of its magnets, ordered alloys and semimetals, every crystal of over 24 atoms, and those with Pr, Nd or a noble gas.", "properties": {"valence offset": {"bar": "missed, with a mean error in a change of 0.92 eV, against a bar of 0.35 and 1.76 for predicting no change", "least_change_taken_as_resolved": "0.95 eV"}, "conduction offset": {"bar": "missed, with a mean error in a change of 0.70 eV, against a bar of 0.35 and 1.42 for predicting no change", "least_change_taken_as_resolved": "0.95 eV"}}}, "known_limit": "Our DFT code often warns that a k-mesh, which is shifted off Γ, lacks the crystal's symmetry. For 107 bulk crystals with that warning, the HSE06 gaps were within 0.1 eV of VASP's. Its effect on the slabs is untested.", "warnings": ["Nothing tests how far the two crystals would react in time, or whether this interface could be grown. Other faces, endings or oxygen contents can give very different values."], "caution": "Some of these results are doubtful; see the notes after them.", "substrate": {"formula": "GaAs", "space_group": "F-43m", "lattice_lengths_A": [5.65, 5.65, 5.65], "face": "(111)B", "cells_in_the_ending": 4, "outer_planes_before_relaxing": "Ga, As₄ at 2.4 Å", "on_the_relaxed_bare_face": "each element's outermost atom lies at a depth of 0.0 Å for Ga and 1.0 Å for As", "hse06_gap_eV": 1.31, "r2scan_rvv10_gap_without_spin_orbit_coupling_eV": 1.02, "spin_orbit_coupling_included": true, "bare_ionisation_energy_eV": 4.86, "bare_electron_affinity_eV": 3.55}, "film": {"formula": "InSe", "space_group": "P-6m2", "lattice_lengths_A": [4.026, 4.026, 16.891], "face": "(0001)", "cells_in_the_ending": 1, "outer_planes_before_relaxing": "Se, In at 1.3 Å", "on_the_relaxed_bare_face": "each element's outermost atom lies at a depth of 0.0 Å for Se and 1.3 Å for In", "note": "The lattice lengths are the unstrained crystal's, and the bare levels the strained film's.", "hse06_gap_eV": 1.1, "r2scan_rvv10_gap_without_spin_orbit_coupling_eV": 0.79, "spin_orbit_coupling_included": true, "bare_ionisation_energy_eV": 5.64, "bare_electron_affinity_eV": 4.54}, "fit": "4 cells of InSe(0001) on 4 of GaAs(111)B, with [11-20] along [10-1], in 55.3 Å² and 120 atoms; the film is strained by −0.8% and −0.8% in the plane and +0.7% along its normal", "values": {"valence_offset_eV": -1.33, "conduction_offset_eV": -1.54, "work_of_separation_J_per_m2": 0.35, "shortest_distance_across_A": 2.55, "interface_dipole_eV": -0.54, "alignment": "a broken gap (type III), with the lower conduction edge in InSe and the higher valence edge in GaAs"}, "standard_errors": {"valence_offset_eV": 0.2, "conduction_offset_eV": 0.2, "interface_dipole_eV": 0.2}, "definitions": {"valence_offset_eV": "The film's valence edge less the substrate's.", "conduction_offset_eV": "The film's conduction edge less the substrate's.", "work_of_separation_J_per_m2": "The energy to part the interface into two relaxed slabs, with the film still strained.", "shortest_distance_across_A": "The shortest distance between an atom of the substrate and one of the film.", "interface_dipole_eV": "How far joining raises the film's levels against the substrate's, from where a common vacuum level puts them.", "standard_errors": "Rough allowances for tied endings, a field in a slab, charge in r²SCAN's bands or a semimetal's gap on the k-mesh. They aren't statistical, and leave out the method's own error."}, "search": ["the learned potential PET-MAD, with D3's dispersion, relaxed 32 placings of 2 pairs of endings, and has a work of separation of 0.41 J/m² for this one", "GaAs(111)B is made neutral by a partly filled outer plane, and ends, before relaxing and in 4 cells of its face, in Ga, As₄ at 2.4 Å", "InSe ends, before relaxing and in one cell of its face, in Se, In at 1.3 Å"], "other_endings": ["in the same DFT with GaAs ending in As₃, Ga₄ at 0.8 Å, which ranks 0.23 J/m² behind: valence offset +0.13 eV, conduction offset −0.08 eV, dipole −0.08 eV and work of separation 0.24 J/m², with a bare ionisation energy of 5.85 eV for GaAs and Se–As nearest across (its joined cell's furthest atom, of Ga, moved 0.54 Å; less sure, for states deep in a bare slab's gap)"], "bonding": "shortest distance across 2.55 Å (Se–Ga, the film's atom first); contacts within 1.17 times their covalent radii and 0.7 Å of both atoms' shortest: Se–Ga 1.8 per nm² at 2.55 Å", "structure": {"cell_A": [[7.99, 0.0, 0.0], [-3.995, 6.919, 0.0], [0.0, 0.0, 67.2]], "symbols": "Ga Ga Ga As As As As Ga Ga Ga Ga As As As As Ga Ga Ga Ga As As As As Ga Ga Ga Ga As As As As Ga Ga Ga Ga As As As As Ga Ga Ga Ga As As As As Ga Ga Ga Ga As As As As Ga Se In In Se Se In In Se Se In In Se Se In In Se Se In In Se Se In In Se Se In In Se Se In In Se Se In In Se Se In In Se Se In In Se Se In In Se Se In In Se Se In In Se Se In In Se Se In In Se", "substrate_atoms": 56, "positions_from_the_learned_potential_A": [[2.15, 5.67, 6.55], [3.99, 2.48, 6.56], [-2.15, 5.67, 6.56], [-1.75, 3.31, 6.64], [-0.0, 0.29, 6.64], [1.74, 3.31, 6.64], [-0.0, 6.91, 6.7], [0.0, 0.0, 9.12], [-1.99, 3.45, 9.12], [0.0, 6.92, 9.2], [1.99, 3.45, 9.12], [0.0, 4.6, 9.99], [1.99, 1.16, 9.99], [4.0, 4.61, 9.98], [6.0, 1.15, 9.99], [2.0, 1.15, 12.42], [-0.0, 4.61, 12.42], [5.99, 1.15, 12.42], [3.99, 4.61, 12.42], [2.0, 5.77, 13.24], [3.99, 2.31, 13.24], [-2.0, 5.77, 13.24], [-0.0, 2.31, 13.24], [3.99, 2.31, 15.68], [2.0, 5.77, 15.68], [0.0, 2.31, 15.68], [-2.0, 5.77, 15.68], [0.0, 0.0, 16.5], [5.99, 3.46, 16.5], [3.99, 0.0, 16.5], [2.0, 3.46, 16.5], [5.99, 3.46, 18.95], [0.0, 0.0, 18.95], [2.0, 3.46, 18.95], [3.99, 0.0, 18.95], [2.0, 1.15, 19.76], [-0.0, 4.61, 19.76], [5.99, 1.15, 19.76], [3.99, 4.61, 19.76], [-0.0, 4.61, 22.21], [2.0, 1.15, 22.21], [3.99, 4.61, 22.21], [5.99, 1.15, 22.21], [3.99, 2.3, 22.95], [1.99, 5.77, 22.95], [-0.0, 2.31, 23.21], [-1.99, 5.77, 22.95], [1.87, 5.83, 25.37], [3.99, 2.17, 25.37], [-1.88, 5.83, 25.37], [-0.0, 2.31, 25.87], [5.85, 3.54, 26.29], [3.99, 6.76, 26.3], [2.13, 3.54, 26.3], [3.99, 0.0, 26.48], [3.99, 4.61, 27.57], [3.99, 0.02, 60.65], [1.99, 5.79, 59.36], [1.98, 5.78, 56.57], [3.98, 0.01, 55.28], [-0.01, 4.62, 52.14], [3.98, 0.01, 50.85], [3.98, 0.01, 48.06], [-0.01, 4.63, 46.78], [3.98, 0.01, 43.63], [1.98, 5.78, 42.35], [1.98, 5.78, 39.56], [3.98, 0.01, 38.28], [-0.01, 4.62, 35.13], [3.98, 0.01, 33.83], [3.99, 0.01, 31.02], [-0.01, 4.63, 29.69], [-0.01, 0.02, 60.65], [-2.01, 5.79, 59.36], [-2.01, 5.78, 56.57], [7.98, 0.01, 55.28], [3.98, 4.62, 52.14], [7.98, 0.01, 50.85], [7.98, 0.01, 48.06], [3.98, 4.63, 46.78], [7.98, 0.01, 43.63], [-2.01, 5.78, 42.35], [-2.01, 5.78, 39.56], [7.98, 0.01, 38.28], [3.98, 4.62, 35.13], [7.98, 0.02, 33.87], [-0.01, 0.17, 31.08], [3.99, 4.62, 30.05], [1.99, 3.48, 60.65], [3.99, 2.33, 59.36], [3.98, 2.32, 56.57], [1.98, 3.47, 55.28], [1.98, 1.16, 52.14], [1.98, 3.47, 50.85], [1.98, 3.47, 48.06], [1.98, 1.17, 46.78], [1.98, 3.47, 43.63], [3.98, 2.32, 42.35], [3.98, 2.32, 39.56], [1.98, 3.47, 38.28], [1.98, 1.16, 35.13], [1.98, 3.46, 33.87], [1.85, 3.39, 31.08], [2.0, 1.16, 29.69], [-2.0, 3.48, 60.65], [-0.01, 2.33, 59.36], [-0.01, 2.32, 56.57], [5.98, 3.47, 55.28], [5.98, 1.16, 52.14], [5.98, 3.47, 50.85], [5.98, 3.47, 48.06], [5.98, 1.17, 46.78], [5.98, 3.47, 43.63], [-0.01, 2.32, 42.35], [-0.01, 2.32, 39.56], [5.98, 3.47, 38.28], [5.98, 1.16, 35.13], [5.99, 3.46, 33.87], [-1.87, 3.39, 31.08], [5.98, 1.16, 29.69]], "relaxed_positions_A": [[2.15, 5.67, 6.55], [3.99, 2.48, 6.56], [-2.15, 5.67, 6.56], [-1.75, 3.31, 6.64], [-0.0, 0.29, 6.64], [1.74, 3.31, 6.64], [-0.0, 6.91, 6.7], [0.0, 0.0, 9.12], [-1.99, 3.45, 9.12], [0.0, 6.92, 9.2], [1.99, 3.45, 9.12], [0.0, 4.6, 9.99], [1.99, 1.16, 9.99], [4.0, 4.61, 9.98], [6.0, 1.15, 9.99], [2.0, 1.15, 12.42], [0.0, 4.61, 12.42], [5.99, 1.15, 12.42], [3.99, 4.61, 12.42], [2.0, 5.77, 13.24], [3.99, 2.31, 13.24], [-2.0, 5.77, 13.24], [0.0, 2.31, 13.24], [3.99, 2.31, 15.68], [2.0, 5.77, 15.68], [0.0, 2.31, 15.68], [-2.0, 5.77, 15.68], [0.0, 0.0, 16.5], [5.99, 3.46, 16.5], [3.99, 0.0, 16.5], [2.0, 3.46, 16.5], [5.99, 3.46, 18.95], [0.0, 0.0, 18.95], [2.0, 3.46, 18.95], [3.99, 0.0, 18.95], [2.0, 1.15, 19.76], [0.0, 4.61, 19.76], [5.99, 1.15, 19.76], [3.99, 4.61, 19.76], [0.0, 4.61, 22.21], [2.0, 1.15, 22.21], [3.99, 4.61, 22.21], [5.99, 1.15, 22.21], [3.99, 2.3, 22.97], [1.99, 5.77, 22.96], [-0.0, 2.31, 23.2], [-1.99, 5.77, 22.97], [1.87, 5.84, 25.38], [3.99, 2.16, 25.38], [-1.87, 5.85, 25.38], [-0.02, 2.32, 25.81], [5.84, 3.55, 26.3], [3.99, 6.79, 26.29], [2.11, 3.52, 26.29], [4.0, -0.0, 26.52], [3.97, 4.63, 27.52], [3.99, 0.02, 60.63], [1.99, 5.79, 59.34], [1.98, 5.78, 56.55], [3.98, 0.01, 55.27], [-0.01, 4.62, 52.12], [3.98, 0.01, 50.83], [3.98, 0.01, 48.05], [-0.01, 4.63, 46.76], [3.98, 0.01, 43.61], [1.98, 5.78, 42.33], [1.98, 5.78, 39.54], [3.98, 0.01, 38.26], [-0.01, 4.62, 35.11], [3.98, 0.01, 33.8], [3.98, 0.01, 30.99], [-0.01, 4.63, 29.67], [-0.01, 0.02, 60.63], [-2.01, 5.79, 59.34], [-2.01, 5.78, 56.55], [7.98, 0.01, 55.27], [3.98, 4.62, 52.12], [7.98, 0.01, 50.83], [7.98, 0.01, 48.05], [3.98, 4.63, 46.76], [7.98, 0.01, 43.61], [-2.01, 5.78, 42.33], [-2.01, 5.78, 39.54], [7.98, 0.01, 38.26], [3.98, 4.62, 35.11], [7.98, 0.02, 33.84], [-0.01, 0.17, 31.07], [3.98, 4.62, 30.07], [1.99, 3.48, 60.63], [3.99, 2.33, 59.34], [3.98, 2.32, 56.55], [1.98, 3.47, 55.27], [1.98, 1.16, 52.12], [1.98, 3.47, 50.83], [1.98, 3.47, 48.05], [1.98, 1.17, 46.76], [1.98, 3.47, 43.61], [3.98, 2.32, 42.33], [3.98, 2.32, 39.54], [1.98, 3.47, 38.26], [1.98, 1.16, 35.11], [1.97, 3.46, 33.84], [1.85, 3.39, 31.07], [1.99, 1.16, 29.68], [-2.01, 3.48, 60.63], [-0.01, 2.33, 59.34], [-0.01, 2.32, 56.55], [5.98, 3.47, 55.27], [5.98, 1.16, 52.12], [5.98, 3.47, 50.83], [5.98, 3.47, 48.05], [5.98, 1.17, 46.76], [5.98, 3.47, 43.61], [-0.01, 2.32, 42.33], [-0.01, 2.32, 39.54], [5.98, 3.47, 38.26], [5.98, 1.16, 35.11], [5.99, 3.46, 33.84], [-1.87, 3.39, 31.07], [5.98, 1.16, 29.67]], "largest_force_eV_per_A": 0.03}, "notes_on_the_results": {"warnings": ["The slab of GaAs carries a field, by which its levels are put 0.13 eV higher at the interface than in its middle. The values are less sure for that.", "Alone, the slab of GaAs has states deep in its gap, as a face that isn't fully reconstructed does. Its bare levels, the dipole and the work may therefore be far from a real surface's, and so may the line-up where the crystals hardly bond.", "In r²SCAN's narrower gaps the two crystals' bands overlap, so charge that passes between them may make the offsets too small.", "The joined cell has rearranged, moving an atom of Ga in GaAs by 2.6 Å, and another search could end elsewhere.", "Alone, the slab of GaAs has rearranged, moving an atom of Ga by 2.6 Å, much as in the joined cell. Its bare levels are that slab's, and the work is measured against it."]}, "run_times": ["structure search with the learned potential PET-MAD and D3 (120 atoms): 213 s on 16 vCPUs (AMD EPYC).", "r²SCAN+rVV10 potentials and edges of a bulk crystal in our DFT code, 2 runs (2 to 8 atoms): 7 to 9 s each on 16 vCPUs (AMD EPYC, Intel Xeon).", "HSE06 band edges of a bulk crystal in our DFT code, 2 runs (2 to 8 atoms): 10 to 11 s each on 16 vCPUs (AMD EPYC, Intel Xeon).", "r²SCAN+rVV10 relaxation of a slab in our DFT code, 5 runs (56 to 120 atoms): 29 to 408 s each on 16 vCPUs (AMD EPYC, Intel Xeon).", "r²SCAN+rVV10 single point of a slab in our DFT code, 5 runs (56 to 120 atoms): 58 to 374 s each on 16 vCPUs (AMD EPYC)."]}